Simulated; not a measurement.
{"material": "Pmc2₁ AlGaN₂(110) [wurtzite (10-10)] on Fd-3m C(100)", "family": "junctions of semiconductors and insulators", "design": {"substrate": "C", "film": "AlGaN2", "fit": 1}, "method": "One abrupt interface between two stoichiometric slabs in vacuum, at 0 K, with the film strained to the substrate. Indices are on the axes of each space group's standard setting. Each crystal was relaxed beforehand in r²SCAN+rVV10 in VASP. The learned potential PET-MAD ranked its faces and endings, and with D3 chose the arrangement, and but for magnetic metals and some other magnets set the film's thinning and inner displacements and each slab's far face, which DFT holds as they are. r²SCAN+rVV10 in our DFT code (PAW, 480 eV, dipole correction) relaxed up to 6 Å on each side of the interface, and the same atoms of each slab alone, for up to three pairs of endings. The values are those of the pair with the highest work of separation less the cost of its two cuts, which is the potential's less what the bare slabs gain in DFT. A further search with PET-MAD and D3 then tried the film's other turns and mirror images, with the endings that had ranked first. The best placing of each was relaxed in the same way. They're ranked against single points of the first search's leading pair on that build. Another orientation is ranked by its joined cell's energy, as far as that holds with and without the change in the bare film's. A lead of under 0.05 J/m² counts as a tie, or under 0.2 where a cell has rearranged. Band edges are those of the unstrained bulk crystals in HSE06, plus any spin–orbit shift, lined up by the atoms' potentials in each slab's middle, and followed to the interface along any field there. The spin–orbit shifts of AlGaN₂ are from r²SCAN in VASP.", "check_against_measurements": {"summary": "The valence offsets were compared with published measurements on 103 pairs, whatever face was measured, and the conduction offsets on 40, many of them derived from measured gaps. They were 0.91 and 0.93 eV off (root mean square). Half of the valence offsets were within 0.38 eV, but 19 missed by over 1 eV, and the worst by 3.9 eV. Sorted afterwards, those with a face that is said to be made neutral by a partly filled plane, or with a warning of a field, did no better than predicting no change, and those with a gap of over 6 eV were about 1.2 eV off. The work and the dipole are unchecked. About a fifth of the library was added after this comparison: most of its magnets, ordered alloys and semimetals, every crystal of over 24 atoms, and those with Pr, Nd or a noble gas.", "properties": {"valence offset": {"bar": "missed, with a mean error in a change of 0.92 eV, against a bar of 0.35 and 1.76 for predicting no change", "least_change_taken_as_resolved": "0.95 eV"}, "conduction offset": {"bar": "missed, with a mean error in a change of 0.70 eV, against a bar of 0.35 and 1.42 for predicting no change", "least_change_taken_as_resolved": "0.95 eV"}}}, "known_limit": "Our DFT code often warns that a k-mesh, which is shifted off Γ, lacks the crystal's symmetry. For 107 bulk crystals with that warning, the HSE06 gaps were within 0.1 eV of VASP's. Its effect on the slabs is untested.", "warnings": ["AlGaN₂ is a small ordered cell, which stands for a crystal whose mixed atoms are usually disordered. Its gap and band edges may differ from a random one's by a few tenths of an eV.", "Nothing tests how far the two crystals would react in time, or whether this interface could be grown. Other faces, endings or oxygen contents can give very different values."], "caution": "Some of these results are doubtful; see the notes after them.", "substrate": {"formula": "C", "space_group": "Fd-3m", "lattice_lengths_A": [3.559, 3.559, 3.559], "face": "(100)", "cells_in_the_ending": 1, "outer_planes_before_relaxing": "C, C at 0.9 Å, C at 1.8 Å, C at 2.7 Å", "hse06_gap_eV": 5.3, "r2scan_rvv10_gap_without_spin_orbit_coupling_eV": 4.34, "spin_orbit_coupling_included": false, "bare_ionisation_energy_eV": 6.67, "bare_electron_affinity_eV": 1.37}, "film": {"formula": "AlGaN2", "space_group": "Pmc2_1", "lattice_lengths_A": [3.141, 5.435, 5.088], "face": "(110)", "cells_in_the_ending": 1, "outer_planes_before_relaxing": "AlGaN₂, AlGaN₂ at 0.9 Å, AlGaN₂ at 2.7 Å", "on_the_relaxed_bare_face": "each element's outermost atom lies at a depth of 0.0 Å for N, 0.2 Å for Ga and 0.2 Å for Al", "note": "The lattice lengths are the unstrained crystal's, and the bare levels the strained film's.", "hse06_gap_eV": 4.39, "r2scan_rvv10_gap_without_spin_orbit_coupling_eV": 3.55, "spin_orbit_coupling_included": true, "bare_ionisation_energy_eV": 6.76, "bare_electron_affinity_eV": 2.38}, "fit": "2 cells of AlGaN₂(110) on 10 of C(100), with [001] along [011], in 63.3 Å² and 292 atoms; the film is strained by +0.2% and −1.1% in the plane and +0.3% along its normal", "values": {"valence_offset_eV": -1.55, "conduction_offset_eV": -2.46, "work_of_separation_J_per_m2": 3.51, "shortest_distance_across_A": 1.52, "interface_dipole_eV": -1.45, "alignment": "staggered (type II), with the lower conduction edge in AlGaN₂ and the higher valence edge in C"}, "standard_errors": {}, "definitions": {"valence_offset_eV": "The film's valence edge less the substrate's.", "conduction_offset_eV": "The film's conduction edge less the substrate's.", "work_of_separation_J_per_m2": "The energy to part the interface into two relaxed slabs, with the film still strained.", "shortest_distance_across_A": "The shortest distance between an atom of the substrate and one of the film.", "interface_dipole_eV": "How far joining raises the film's levels against the substrate's, from where a common vacuum level puts them."}, "search": ["the learned potential PET-MAD, with D3's dispersion, relaxed 32 placings in its first search and 32 more in its further one, and has a work of separation of 3.13 J/m² for the reported placing", "C ends, before relaxing and in one cell of its face, in C, C at 0.9 Å, C at 1.8 Å, C at 2.7 Å", "AlGaN₂ ends, before relaxing and in one cell of its face, in AlGaN₂, AlGaN₂ at 0.9 Å, AlGaN₂ at 2.7 Å", "AlGaN₂'s indices are on its ordered cell's axes, and its (110) is the (10-10) face of its parent wurtzite", "the far face of C, away from the interface, is capped with hydrogen, which the count of atoms includes"], "other_endings": null, "bonding": "shortest distance across 1.52 Å (N–C, the film's atom first); contacts within 1.17 times their covalent radii and 0.7 Å of both atoms' shortest: N–C 6.3 per nm² at 1.52–1.53 Å, Ga–C 4.7 per nm² at 1.95–2.23 Å, Al–C 3.2 per nm² at 1.96–2.00 Å", "structure": {"cell_A": [[5.033, 0.0, 0.0], [0.0, 12.582, 0.0], [0.0, 0.0, 48.0]], "symbols": "C C C C C C C C C C C C C C C C H H C C C C C C C C C C C C C C C C H H C C C C C C C C C C C C C C C C H H C C C C C C C C C C C C C C C C H H C C C C C C C C C C C C C C C C H H C C C C C C C C C C C C C C C C H H C C C C C C C C C C C C C C C C H H C C C C C C C C C C C C C C C C H H C C C C C C C C C C C C C C C C H H C C C C C C C C C C C C C C C C H H N Ga Al N N Al Ga N N Ga Al N N Al Ga N N Ga Al N N Al Ga N N Ga Al N N Al Ga N N Ga Al N N Al Ga N N Ga Al N N Al Ga N N Ga Al N N Al Ga N N Ga Al N N Al Ga N N Ga Al N N Al Ga N N Ga Al N N Al Ga N N Ga Al N N Al Ga N N Ga Al N N Al Ga N N Ga Al N N Al Ga N N Ga Al N N Al Ga N", "substrate_atoms": 180, "positions_from_the_learned_potential_A": [[0.15, 1.26, 8.47], [5.03, 0.0, 9.3], [1.26, 0.0, 10.2], [1.26, 1.26, 11.08], [5.03, 1.26, 11.97], [0.0, 0.0, 12.86], [1.26, 12.58, 13.75], [1.26, 1.26, 14.64], [0.0, 1.26, 15.53], [0.0, 0.0, 16.42], [1.26, 12.58, 17.3], [1.26, 1.26, 18.21], [0.01, 1.26, 19.08], [0.0, 12.58, 19.96], [1.15, 12.58, 21.0], [0.76, 1.32, 21.83], [4.79, 1.26, 7.45], [1.15, 1.26, 8.21], [0.15, 3.78, 8.47], [5.03, 2.52, 9.3], [1.26, 2.52, 10.2], [1.26, 3.77, 11.08], [5.03, 3.77, 11.97], [0.0, 2.52, 12.86], [1.26, 2.52, 13.75], [1.26, 3.77, 14.64], [0.0, 3.77, 15.53], [0.0, 2.52, 16.42], [1.26, 2.52, 17.3], [1.27, 3.77, 18.18], [0.01, 3.76, 19.01], [0.01, 2.54, 19.92], [1.16, 2.57, 20.96], [0.78, 3.92, 21.75], [4.79, 3.78, 7.45], [1.15, 3.77, 8.21], [0.15, 6.29, 8.47], [5.03, 5.03, 9.3], [1.26, 5.03, 10.2], [1.26, 6.29, 11.08], [5.03, 6.29, 11.97], [0.0, 5.03, 12.86], [1.26, 5.03, 13.75], [1.26, 6.29, 14.64], [0.0, 6.29, 15.53], [0.0, 5.03, 16.42], [1.26, 5.03, 17.3], [1.27, 6.29, 18.17], [5.03, 6.29, 18.98], [0.0, 5.01, 19.81], [1.15, 5.05, 20.81], [0.69, 6.29, 21.47], [4.79, 6.29, 7.45], [1.15, 6.29, 8.21], [0.15, 8.81, 8.47], [5.03, 7.55, 9.3], [1.26, 7.55, 10.2], [1.26, 8.81, 11.08], [5.03, 8.81, 11.97], [0.0, 7.55, 12.86], [1.26, 7.55, 13.75], [1.26, 8.81, 14.64], [0.0, 8.81, 15.53], [0.0, 7.55, 16.42], [1.26, 7.55, 17.3], [1.26, 8.82, 18.18], [5.03, 8.83, 19.0], [0.0, 7.57, 19.79], [1.14, 7.54, 20.8], [0.76, 8.67, 21.75], [4.79, 8.81, 7.45], [1.15, 8.8, 8.21], [0.15, 11.32, 8.47], [5.03, 10.07, 9.3], [1.26, 10.07, 10.2], [1.26, 11.32, 11.08], [5.03, 11.32, 11.97], [0.0, 10.07, 12.86], [1.26, 10.07, 13.75], [1.26, 11.32, 14.64], [0.0, 11.32, 15.53], [0.0, 10.07, 16.42], [1.26, 10.07, 17.3], [1.27, 11.33, 18.21], [0.02, 11.32, 19.08], [0.0, 10.04, 19.92], [1.14, 10.02, 20.95], [0.76, 11.26, 21.82], [4.79, 11.33, 7.45], [1.15, 11.32, 8.21], [2.66, 1.26, 8.47], [2.51, 0.0, 9.3], [3.77, 0.0, 10.2], [3.78, 1.26, 11.08], [2.52, 1.26, 11.97], [2.52, 12.58, 12.86], [3.77, 12.58, 13.75], [3.77, 1.26, 14.64], [2.52, 1.26, 15.53], [2.52, 12.58, 16.42], [3.77, 12.58, 17.3], [3.76, 1.26, 18.22], [2.5, 1.26, 19.17], [2.5, 12.58, 20.11], [3.85, 12.58, 20.91], [4.15, 1.3, 21.71], [2.27, 1.26, 7.45], [3.67, 1.26, 8.21], [2.66, 3.78, 8.47], [2.51, 2.52, 9.3], [3.77, 2.52, 10.2], [3.78, 3.77, 11.08], [2.52, 3.77, 11.97], [2.52, 2.52, 12.86], [3.77, 2.52, 13.75], [3.77, 3.77, 14.64], [2.52, 3.77, 15.53], [2.52, 2.52, 16.42], [3.77, 2.52, 17.3], [3.77, 3.76, 18.19], [2.5, 3.77, 19.12], [2.51, 2.54, 20.08], [3.86, 2.56, 20.88], [4.16, 3.87, 21.68], [2.27, 3.78, 7.45], [3.67, 3.77, 8.21], [2.66, 6.29, 8.47], [2.51, 5.03, 9.3], [3.77, 5.03, 10.2], [3.78, 6.29, 11.08], [2.52, 6.29, 11.97], [2.52, 5.03, 12.86], [3.77, 5.03, 13.75], [3.77, 6.29, 14.64], [2.52, 6.29, 15.53], [2.52, 5.03, 16.42], [3.77, 5.03, 17.3], [3.76, 6.29, 18.16], [2.51, 6.3, 19.1], [2.5, 5.04, 20.01], [3.84, 5.03, 20.78], [4.32, 6.29, 21.39], [2.27, 6.29, 7.45], [3.67, 6.29, 8.21], [2.66, 8.81, 8.47], [2.51, 7.55, 9.3], [3.77, 7.55, 10.2], [3.78, 8.81, 11.08], [2.52, 8.81, 11.97], [2.52, 7.55, 12.86], [3.77, 7.55, 13.75], [3.77, 8.81, 14.64], [2.52, 8.81, 15.53], [2.52, 7.55, 16.42], [3.77, 7.55, 17.3], [3.76, 8.82, 18.18], [2.51, 8.81, 19.12], [2.5, 7.54, 20.02], [3.86, 7.54, 20.76], [4.15, 8.7, 21.66], [2.27, 8.81, 7.45], [3.67, 8.8, 8.21], [2.66, 11.32, 8.47], [2.51, 10.07, 9.3], [3.77, 10.07, 10.2], [3.78, 11.32, 11.08], [2.52, 11.32, 11.97], [2.52, 10.07, 12.86], [3.77, 10.07, 13.75], [3.77, 11.32, 14.64], [2.52, 11.32, 15.53], [2.52, 10.07, 16.42], [3.77, 10.07, 17.3], [3.77, 11.32, 18.22], [2.5, 11.33, 19.17], [2.5, 10.04, 20.08], [3.85, 10.02, 20.89], [4.13, 11.28, 21.74], [2.27, 11.33, 7.45], [3.67, 11.32, 8.21], [3.71, 3.14, 40.55], [0.47, 3.16, 40.32], [0.49, 6.31, 40.32], [3.78, 6.35, 40.55], [1.27, 1.56, 39.72], [3.16, 1.58, 39.76], [3.16, 4.76, 39.76], [1.22, 4.77, 39.66], [3.7, 1.56, 37.89], [0.6, 1.59, 37.82], [0.61, 4.74, 37.82], [3.77, 4.77, 37.84], [1.26, 6.28, 36.98], [3.15, 6.31, 36.97], [3.15, 3.17, 36.96], [1.2, 3.19, 36.94], [3.7, 6.29, 35.16], [0.62, 6.31, 35.15], [0.62, 3.17, 35.13], [3.77, 3.19, 35.11], [1.26, 4.71, 34.26], [3.14, 4.74, 34.24], [3.14, 1.6, 34.22], [1.18, 1.62, 34.21], [3.7, 4.71, 32.44], [0.62, 4.73, 32.42], [0.62, 1.59, 32.4], [3.77, 1.62, 32.39], [1.26, 3.14, 31.53], [3.14, 3.16, 31.51], [3.14, 6.31, 31.49], [1.18, 6.33, 31.48], [3.7, 3.14, 29.71], [0.62, 3.16, 29.7], [0.62, 6.31, 29.68], [3.77, 6.33, 29.66], [1.26, 1.56, 28.8], [3.14, 1.59, 28.78], [3.14, 4.74, 28.76], [1.18, 4.76, 28.75], [3.72, 1.55, 27.04], [0.62, 1.58, 27.0], [0.63, 4.76, 26.89], [3.77, 4.8, 26.91], [1.24, 6.27, 25.83], [3.14, 6.3, 25.94], [3.14, 3.15, 26.14], [1.2, 3.16, 26.03], [3.67, 6.26, 24.05], [0.62, 6.3, 23.88], [0.62, 3.02, 24.26], [3.79, 3.07, 24.37], [1.3, 4.32, 23.14], [3.21, 4.48, 23.32], [3.2, 1.5, 23.41], [1.23, 1.48, 23.24], [3.71, 9.43, 40.55], [0.47, 9.45, 40.32], [0.49, 0.02, 40.32], [3.78, 0.06, 40.55], [1.27, 7.85, 39.72], [3.16, 7.87, 39.76], [3.16, 11.05, 39.76], [1.22, 11.06, 39.66], [3.7, 7.85, 37.89], [0.6, 7.88, 37.82], [0.61, 11.03, 37.82], [3.77, 11.06, 37.84], [1.26, 12.57, 36.98], [3.15, 0.02, 36.97], [3.15, 9.46, 36.96], [1.2, 9.48, 36.94], [3.7, 12.58, 35.16], [0.62, 0.02, 35.15], [0.62, 9.46, 35.13], [3.77, 9.48, 35.11], [1.26, 11.0, 34.26], [3.14, 11.03, 34.24], [3.14, 7.89, 34.22], [1.18, 7.91, 34.21], [3.7, 11.0, 32.44], [0.62, 11.03, 32.42], [0.62, 7.88, 32.4], [3.77, 7.91, 32.39], [1.26, 9.43, 31.53], [3.14, 9.45, 31.51], [3.14, 0.02, 31.49], [1.18, 0.04, 31.48], [3.7, 9.43, 29.71], [0.62, 9.45, 29.7], [0.62, 0.02, 29.68], [3.77, 0.04, 29.66], [1.26, 7.85, 28.8], [3.14, 7.88, 28.78], [3.14, 11.03, 28.76], [1.18, 11.05, 28.75], [3.7, 7.81, 26.95], [0.63, 7.84, 26.91], [0.62, 11.03, 26.99], [3.79, 11.06, 26.99], [1.27, 12.56, 26.11], [3.14, 0.01, 26.17], [3.14, 9.47, 26.14], [1.2, 9.51, 26.03], [3.73, 12.57, 24.44], [0.61, 12.58, 24.31], [0.61, 9.61, 24.27], [3.78, 9.6, 24.37], [1.28, 11.11, 23.24], [3.19, 11.11, 23.45], [3.2, 8.1, 23.31], [1.23, 8.27, 23.15]], "relaxed_positions_A": [[0.15, 1.26, 8.47], [5.03, 0.0, 9.3], [1.26, 0.0, 10.2], [1.26, 1.26, 11.08], [5.03, 1.26, 11.97], [0.0, 0.0, 12.86], [1.26, 12.58, 13.75], [1.26, 1.26, 14.64], [0.0, 1.26, 15.53], [0.0, 0.0, 16.42], [1.26, 12.58, 17.3], [1.27, 1.26, 18.21], [0.01, 1.26, 19.07], [0.01, 12.58, 19.95], [1.16, 12.58, 21.0], [0.76, 1.32, 21.82], [4.79, 1.26, 7.45], [1.15, 1.26, 8.21], [0.15, 3.78, 8.47], [5.03, 2.52, 9.3], [1.26, 2.52, 10.2], [1.26, 3.77, 11.08], [5.03, 3.77, 11.97], [0.0, 2.52, 12.86], [1.26, 2.52, 13.75], [1.26, 3.77, 14.64], [0.0, 3.77, 15.53], [0.0, 2.52, 16.42], [1.26, 2.52, 17.3], [1.27, 3.77, 18.18], [-0.0, 3.76, 19.01], [0.0, 2.54, 19.92], [1.16, 2.56, 20.96], [0.79, 3.9, 21.75], [4.79, 3.78, 7.45], [1.15, 3.77, 8.21], [0.15, 6.29, 8.47], [5.03, 5.03, 9.3], [1.26, 5.03, 10.2], [1.26, 6.29, 11.08], [5.03, 6.29, 11.97], [0.0, 5.03, 12.86], [1.26, 5.03, 13.75], [1.26, 6.29, 14.64], [0.0, 6.29, 15.53], [0.0, 5.03, 16.42], [1.26, 5.03, 17.3], [1.27, 6.29, 18.17], [5.04, 6.29, 18.98], [0.01, 5.02, 19.81], [1.14, 5.04, 20.82], [0.7, 6.29, 21.54], [4.79, 6.29, 7.45], [1.15, 6.29, 8.21], [0.15, 8.81, 8.47], [5.03, 7.55, 9.3], [1.26, 7.55, 10.2], [1.26, 8.81, 11.08], [5.03, 8.81, 11.97], [0.0, 7.55, 12.86], [1.26, 7.55, 13.75], [1.26, 8.81, 14.64], [0.0, 8.81, 15.53], [0.0, 7.55, 16.42], [1.26, 7.55, 17.3], [1.27, 8.81, 18.18], [5.04, 8.82, 19.02], [0.01, 7.56, 19.81], [1.15, 7.54, 20.83], [0.78, 8.68, 21.76], [4.79, 8.81, 7.45], [1.15, 8.8, 8.21], [0.15, 11.32, 8.47], [5.03, 10.07, 9.3], [1.26, 10.07, 10.2], [1.26, 11.32, 11.08], [5.03, 11.32, 11.97], [0.0, 10.07, 12.86], [1.26, 10.07, 13.75], [1.26, 11.32, 14.64], [0.0, 11.32, 15.53], [0.0, 10.07, 16.42], [1.26, 10.07, 17.3], [1.27, 11.32, 18.21], [0.01, 11.32, 19.08], [0.01, 10.04, 19.93], [1.16, 10.02, 20.96], [0.77, 11.27, 21.82], [4.79, 11.33, 7.45], [1.15, 11.32, 8.21], [2.66, 1.26, 8.47], [2.51, 0.0, 9.3], [3.77, 0.0, 10.2], [3.78, 1.26, 11.08], [2.52, 1.26, 11.97], [2.52, 12.58, 12.86], [3.77, 12.58, 13.75], [3.77, 1.26, 14.64], [2.52, 1.26, 15.53], [2.52, 12.58, 16.42], [3.77, 12.58, 17.3], [3.77, 1.26, 18.22], [2.51, 1.26, 19.17], [2.51, 12.58, 20.12], [3.86, 12.58, 20.91], [4.16, 1.3, 21.72], [2.27, 1.26, 7.45], [3.67, 1.26, 8.21], [2.66, 3.78, 8.47], [2.51, 2.52, 9.3], [3.77, 2.52, 10.2], [3.78, 3.77, 11.08], [2.52, 3.77, 11.97], [2.52, 2.52, 12.86], [3.77, 2.52, 13.75], [3.77, 3.77, 14.64], [2.52, 3.77, 15.53], [2.52, 2.52, 16.42], [3.77, 2.52, 17.3], [3.76, 3.77, 18.19], [2.51, 3.77, 19.13], [2.51, 2.54, 20.1], [3.86, 2.55, 20.88], [4.16, 3.85, 21.69], [2.27, 3.78, 7.45], [3.67, 3.77, 8.21], [2.66, 6.29, 8.47], [2.51, 5.03, 9.3], [3.77, 5.03, 10.2], [3.78, 6.29, 11.08], [2.52, 6.29, 11.97], [2.52, 5.03, 12.86], [3.77, 5.03, 13.75], [3.77, 6.29, 14.64], [2.52, 6.29, 15.53], [2.52, 5.03, 16.42], [3.77, 5.03, 17.3], [3.76, 6.29, 18.17], [2.51, 6.29, 19.11], [2.5, 5.04, 20.03], [3.84, 5.03, 20.8], [4.32, 6.29, 21.38], [2.27, 6.29, 7.45], [3.67, 6.29, 8.21], [2.66, 8.81, 8.47], [2.51, 7.55, 9.3], [3.77, 7.55, 10.2], [3.78, 8.81, 11.08], [2.52, 8.81, 11.97], [2.52, 7.55, 12.86], [3.77, 7.55, 13.75], [3.77, 8.81, 14.64], [2.52, 8.81, 15.53], [2.52, 7.55, 16.42], [3.77, 7.55, 17.3], [3.76, 8.82, 18.19], [2.51, 8.81, 19.13], [2.5, 7.54, 20.03], [3.84, 7.55, 20.79], [4.17, 8.73, 21.67], [2.27, 8.81, 7.45], [3.67, 8.8, 8.21], [2.66, 11.32, 8.47], [2.51, 10.07, 9.3], [3.77, 10.07, 10.2], [3.78, 11.32, 11.08], [2.52, 11.32, 11.97], [2.52, 10.07, 12.86], [3.77, 10.07, 13.75], [3.77, 11.32, 14.64], [2.52, 11.32, 15.53], [2.52, 10.07, 16.42], [3.77, 10.07, 17.3], [3.77, 11.33, 18.22], [2.51, 11.32, 19.17], [2.51, 10.05, 20.1], [3.86, 10.04, 20.89], [4.16, 11.3, 21.74], [2.27, 11.33, 7.45], [3.67, 11.32, 8.21], [3.72, 3.14, 40.57], [0.48, 3.17, 40.34], [0.5, 6.32, 40.34], [3.79, 6.36, 40.57], [1.29, 1.57, 39.74], [3.17, 1.59, 39.78], [3.18, 4.76, 39.78], [1.23, 4.77, 39.68], [3.71, 1.57, 37.91], [0.61, 1.59, 37.84], [0.62, 4.75, 37.84], [3.78, 4.78, 37.86], [1.27, 6.29, 37.0], [3.16, 6.31, 36.99], [3.17, 3.18, 36.98], [1.21, 3.2, 36.96], [3.71, 6.29, 35.18], [0.63, 6.32, 35.17], [0.63, 3.17, 35.15], [3.79, 3.2, 35.13], [1.27, 4.72, 34.28], [3.15, 4.75, 34.26], [3.15, 1.6, 34.24], [1.2, 1.63, 34.22], [3.71, 4.72, 32.46], [0.63, 4.74, 32.44], [0.63, 1.6, 32.42], [3.79, 1.63, 32.41], [1.27, 3.14, 31.55], [3.15, 3.17, 31.53], [3.15, 6.32, 31.51], [1.2, 6.34, 31.5], [3.71, 3.14, 29.73], [0.63, 3.17, 29.72], [0.63, 6.31, 29.7], [3.79, 6.34, 29.68], [1.27, 1.57, 28.82], [3.15, 1.59, 28.8], [3.15, 4.74, 28.78], [1.2, 4.77, 28.77], [3.72, 1.56, 27.06], [0.62, 1.59, 27.01], [0.64, 4.77, 26.9], [3.78, 4.8, 26.93], [1.25, 6.27, 25.84], [3.16, 6.3, 25.93], [3.15, 3.15, 26.15], [1.21, 3.16, 26.05], [3.69, 6.26, 24.05], [0.67, 6.29, 23.76], [0.63, 3.01, 24.27], [3.81, 3.07, 24.39], [1.33, 4.28, 23.13], [3.22, 4.48, 23.34], [3.2, 1.5, 23.4], [1.24, 1.47, 23.26], [3.72, 9.43, 40.57], [0.48, 9.46, 40.34], [0.5, 0.03, 40.34], [3.79, 0.07, 40.57], [1.29, 7.86, 39.74], [3.17, 7.88, 39.78], [3.18, 11.06, 39.78], [1.23, 11.06, 39.68], [3.71, 7.86, 37.91], [0.61, 7.88, 37.84], [0.62, 11.04, 37.84], [3.78, 11.07, 37.86], [1.27, 12.58, 37.0], [3.16, 0.02, 36.99], [3.17, 9.47, 36.98], [1.21, 9.49, 36.96], [3.71, 12.59, 35.18], [0.63, 0.03, 35.17], [0.63, 9.46, 35.15], [3.79, 9.49, 35.13], [1.27, 11.01, 34.28], [3.15, 11.04, 34.26], [3.15, 7.89, 34.24], [1.2, 7.92, 34.22], [3.71, 11.01, 32.46], [0.63, 11.03, 32.44], [0.63, 7.89, 32.42], [3.79, 7.92, 32.41], [1.27, 9.43, 31.55], [3.15, 9.46, 31.53], [3.15, 0.03, 31.51], [1.2, 0.05, 31.5], [3.71, 9.43, 29.73], [0.63, 9.46, 29.72], [0.63, 0.02, 29.7], [3.79, 0.05, 29.68], [1.27, 7.86, 28.82], [3.15, 7.89, 28.8], [3.15, 11.04, 28.78], [1.2, 11.06, 28.77], [3.71, 7.82, 26.97], [0.64, 7.84, 26.91], [0.63, 11.03, 27.0], [3.79, 11.06, 27.02], [1.27, 12.57, 26.13], [3.15, 0.02, 26.18], [3.15, 9.47, 26.15], [1.22, 9.52, 26.05], [3.74, 12.57, 24.46], [0.62, 12.58, 24.32], [0.63, 9.62, 24.27], [3.8, 9.61, 24.38], [1.3, 11.12, 23.25], [3.2, 11.12, 23.45], [3.21, 8.12, 23.32], [1.27, 8.3, 23.15]], "largest_force_eV_per_A": 0.149}, "notes_on_the_results": {"warnings": ["Alone, the slab of C has states deep in its gap, as a face that isn't fully reconstructed does. Its bare levels, the dipole and the work may therefore be far from a real surface's, and so may the line-up where the crystals hardly bond."], "why_null": "Values of other_endings that aren't known to be sound are left out."}, "run_times": ["structure search with the learned potential PET-MAD and D3 (292 atoms): 954 s on 16 vCPUs (AMD EPYC).", "r²SCAN+rVV10 potentials and edges of a bulk crystal in our DFT code, 2 runs (2 to 8 atoms): 5 to 7 s each on 16 vCPUs (AMD EPYC).", "HSE06 band edges of a bulk crystal in our DFT code, 2 runs (2 to 8 atoms): 4 to 7 s each on 16 vCPUs (AMD EPYC).", "r²SCAN+rVV10 relaxation of a slab in our DFT code, 3 runs (112 to 292 atoms): 112 to 1,886 s each on 16 vCPUs (Intel Xeon).", "r²SCAN+rVV10 single point of a slab in our DFT code, 3 runs (112 to 292 atoms): 53 to 142 s each on 16 vCPUs (Intel Xeon).", "structure search with the learned potential PET-MAD and D3 (292 atoms): 1,065 s on 16 vCPUs (AMD EPYC).", "r²SCAN+rVV10 single point of a slab in our DFT code, 2 runs (292 atoms): 107 to 117 s each on 16 vCPUs (AMD EPYC, Intel Xeon).", "r²SCAN+rVV10 single point of a slab in our DFT code, 4 runs (112 to 180 atoms): 45 to 118 s each on 8 vCPUs (AMD EPYC, Intel Xeon).", "potentials and band edges of a bulk crystal in our DFT code, in r²SCAN+rVV10, 2 runs (2 to 8 atoms): 4 to 6 s each on 16 vCPUs (AMD EPYC).", "r²SCAN+rVV10 relaxation of a slab in our DFT code (292 atoms): 1,499 s on 32 vCPUs (Intel Xeon).", "r²SCAN+rVV10 relaxation of a slab in our DFT code, 2 runs (112 to 180 atoms): 72 to 532 s each on 16 vCPUs (Intel Xeon).", "HSE06 band edges of C, at listed points and over the zone, in our DFT code (2 atoms): 6 s on 16 vCPUs (AMD EPYC).", "HSE06 band edges of AlGaN₂, at listed points and over the zone, in our DFT code (8 atoms): 20 s on 16 vCPUs (Intel Xeon)."]}